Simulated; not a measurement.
{"series": "Pairs of an interstitial H with a defect on a site of As in zinc-blende GaAs, at the charge 0", "what_changes": "the partner", "about": "These values are gathered from the members' own records, and the series may have further members that aren't given here. A pair of members is compared in the methods that have both. The methods disagree on it if two put it in opposite orders, each by more than any stated margin, and it's otherwise too close to tell if one is within that margin. Signs are counted likewise. A percentage is null where the mean size is within the margin. Agreement between methods doesn't show that they're right.", "quantities": [{"quantity": "the relaxation volume, in Å³", "methods_and_checks": ["Plane-wave PAW DFT, from supercells' stresses, with each method on its own lattice. Against measurements, and as a share of their mean size, HSE06 missed the volumes of 12 dopants in Si, Ge, GaAs and diamond by 20% on average, the pressure shifts of 16 levels in Si, Ge, GaAs and InP by 19%, and the traceless dipoles of 6 defects in Si and diamond by 26%, with every clear sign right. Most of those levels' shifts are largely the band's own. No other host was checked, and so no oxide or nitride."], "members": [{"member": "C on a site of As", "HSE06": -11.5, "DD-r²SCAN": -11.4, "r²SCAN": -11.6}, {"member": "Ga on a site of As", "HSE06": 12.1, "DD-r²SCAN": 11.4, "r²SCAN": 11.4}, {"member": "N on a site of As", "HSE06": -11.3, "DD-r²SCAN": -11.1, "r²SCAN": -10.9}, {"member": "O on a site of As", "HSE06": -12.9, "DD-r²SCAN": -12.6, "r²SCAN": -12.5}, {"member": "S on a site of As", "HSE06": 3.0, "DD-r²SCAN": 3.2, "r²SCAN": 3.2}, {"member": "Se on a site of As", "HSE06": 7.2, "DD-r²SCAN": 7.5, "r²SCAN": 7.6}, {"member": "Si on a site of As", "HSE06": 9.3, "DD-r²SCAN": 9.0, "r²SCAN": 9.0}, {"member": "Te on a site of As", "HSE06": 15.1, "DD-r²SCAN": 15.6, "r²SCAN": 15.7}, {"member": "a vacancy of As", "HSE06": -9.1, "DD-r²SCAN": -9.5, "r²SCAN": -9.7}], "agreement": {"margin": 0.7, "all methods": {"on_each_member's_sign": {"agree": 9, "disagree": 0}, "on_each_pair's_order": {"agree": 35, "disagree": 0, "too_close_to_tell": 1}}, "DD-r²SCAN against HSE06": {"on_each_member's_sign": {"agree": 9, "disagree": 0}, "on_each_pair's_order": {"agree": 35, "disagree": 0, "too_close_to_tell": 1}, "mean_difference": 0.0222, "mean_absolute_difference_as_percent_of_the_mean_size": 3.3, "mean_absolute_difference_in_changes_between_members_as_percent_of_their_mean_size": 3.4}, "r²SCAN against HSE06": {"on_each_member's_sign": {"agree": 9, "disagree": 0}, "on_each_pair's_order": {"agree": 35, "disagree": 0, "too_close_to_tell": 1}, "mean_difference": 0.0333, "mean_absolute_difference_as_percent_of_the_mean_size": 4.0, "mean_absolute_difference_in_changes_between_members_as_percent_of_their_mean_size": 4.2}}}]}